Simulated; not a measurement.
{"step": "cyclo[C(CH2CO)CHCHCHCH]* → cyclo[C(CH2C)CHCHCHCH]* + O*", "face": "Ir(100)", "method": "r²SCAN+rVV10 single points in two plane-wave PAW programs, our DFT code and VASP 6.6.1 (at 600 eV, mostly on its GW or hard potentials, with real-space projectors and from a rough start in RPBE), on a saddle and the minima on its two sides, as rev-vdW-DF2 made them from a learned potential's path. They share the slab of 80 atoms, the k-mesh and the smearing. Both values are without spin, so that they can be compared. rev-vdW-DF2 found no moment at the saddle, though r²SCAN may have a lower, magnetic state. The minima needn't be the lowest states of the reactants and products, and a star marks what is adsorbed. This tests the programs, and says nothing of the functional's own error.", "bonded": {"before": "O to 2 Ir; C to 2 Ir; C to 1 Ir (×5)", "top": "O to 2 Ir; C to 2 Ir; C to 1 Ir (×5)", "after": "O to 2 Ir; C to 2 Ir; C to 1 Ir (×5)"}, "top_above_the_minimum_before_it_eV": {"our DFT code": 0.883, "VASP": 0.883, "difference": "0.000 eV, 0.0% of their mean size"}, "top_above_the_minimum_after_it_eV": {"our DFT code": 0.361, "VASP": 0.357, "difference": "0.004 eV, 1.1% of their mean size"}, "run_times": ["r²SCAN+rVV10 single point on a slab in our DFT code, with a search for lower electronic states, 3 runs (94 atoms): 310 to 746 s each on 16 vCPUs (Intel Xeon)."]}